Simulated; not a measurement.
{"material": "I4/mcm Mo₅Si₃(100) on Pn-3m SiC₂N₄(100)", "family": "metals on semiconductors and insulators", "design": {"substrate": "SiC2N4", "film": "Mo5Si3", "fit": 1}, "method": "One abrupt interface between two stoichiometric slabs in vacuum, at 0 K, with the film strained to the substrate. Indices are on the axes of each space group's standard setting. Each crystal was relaxed beforehand in r²SCAN+rVV10 in VASP. The learned potential PET-MAD ranked its faces and endings, and with D3 chose the arrangement, and but for magnetic metals and some other magnets set the film's thinning and inner displacements and each slab's far face, which DFT holds as they are. r²SCAN+rVV10 in our DFT code (PAW, 480 eV, dipole correction) relaxed up to 6 Å on each side of the interface, and the same atoms of each slab alone, for up to three pairs of endings. The values are those of the pair with the highest work of separation less the cost of its two cuts, which is the potential's less what the bare slabs gain in DFT. That pair's bare substrate is then looked up in a table, made once beforehand, of the slabs that this library's calculations relaxed for the same cut of that face. The lowest in the same cell and on the same k-mesh is taken, unless one on another mesh, or in a smaller cell that tiles this one, is clearly lower. Any with more paired anions is passed over. The table's slab is run as it stands, in this cell and on this k-mesh, and here it's 0.50 J/m² lower than the search's own. So the work of separation, the substrate's bare levels and the dipole are that slab's. The bare film is the search's own, and may not be its lowest. The field that carries the joined cell's band edges to the interface is still fitted with the search's own slab. Band edges are those of the unstrained bulk crystals in HSE06, plus any spin–orbit shift, lined up by the atoms' potentials in each slab's middle, and followed to the interface along any field there.", "check_against_measurements": {"summary": "The barriers were compared with published measurements on 249 pairs, whatever face was measured and with a pair's two barriers related by its measured gap, and were 0.45 eV off for electrons and 0.53 for holes (root mean square), with the largest misses on wide gaps. Their differences between two substrates under one metal beat predicting none, though for electrons only narrowly without the gaps of over 5 eV, but those between two metals on one substrate didn't: they were 0.44 eV off against 0.38, though 70% of those measured at 0.2 eV or more had the right sign. The works were compared with those of 62 pairs, mostly from liquid drops on ceramics or glass and then raised by 28% (the median by which the solid metals' calculated surface energies exceed their liquids' measured surface tensions), and were 0.76 J/m² too high on average, most of all on nitrides, SiC and diamond, and their differences were worse than predicting none (1.04 against 0.54 J/m²). The dipole is unchecked. Where two metals' barriers were calculated to differ by 0.65 eV or more, the measured difference was typically a third of that, so a ranking of metals is the calculation's, and may not hold in real contacts. The 25 electron barriers that were calculated at 0.6 eV or less, with 1.5 eV or more for holes, were 0.5 eV too low on average. About a fifth of the library was added after this comparison: most of its magnets, ordered alloys and semimetals, every crystal of over 24 atoms, and those with Pr, Nd or a noble gas. Eleven electron barriers with those metals, seven of them Cr's, were then 0.77 eV off, or 0.43 without Cr on BN, which was 2.2 eV too low. Three more were stopped unfinished.", "properties": {"electron barrier": {"bar": "missed, with an error in a change of substrate of 0.63 eV, against a bar of 0.40 and 1.31 for predicting no change", "least_change_taken_as_resolved": "0.65 eV"}, "hole barrier": {"bar": "missed, with an error in a change of substrate of 0.80 eV, against a bar of 0.40 and 1.71 for predicting no change", "least_change_taken_as_resolved": "0.8 eV"}}, "failed": {"a barrier's change between two metals on one substrate": "an error of 0.44 eV, against a bar of 0.40 and 0.38 for predicting no change", "work of separation": "an error in a change of 1.04 J/m², against a bar of 0.45 and 0.54 for predicting no change"}}, "known_limit": "Against measurements of liquid metals on crystals with a gap, this method's works of separation did worse than predicting no change. They are those of ideal, clean faces, and can be many times the measured ones, above all on diamond, SiC and nitrides.", "warnings": ["Nothing tests how far the two crystals would react in time, or whether this interface could be grown. Other faces, endings or oxygen contents can give very different values."], "caution": "Some of these results are doubtful; see the notes after them.", "substrate": {"formula": "SiC2N4", "space_group": "Pn-3m", "lattice_lengths_A": [6.639, 6.639, 6.639], "face": "(100)", "cells_in_the_ending": 1, "outer_planes_before_relaxing": "N, C at 0.7 Å, N at 1.4 Å, Si at 2.4 Å (the cut goes through a plane of N₂, and leaves it partly filled, with N)", "on_the_relaxed_bare_face": "each element's outermost atom lies at a depth of 0.0 Å for N, 0.0 Å for C and 0.8 Å for Si", "hse06_gap_eV": 5.56, "r2scan_rvv10_gap_without_spin_orbit_coupling_eV": 4.79, "spin_orbit_coupling_included": false, "bare_ionisation_energy_eV": 7.44, "bare_electron_affinity_eV": 1.87}, "film": {"formula": "Mo5Si3", "space_group": "I4/mcm", "lattice_lengths_A": [9.634, 9.634, 4.892], "face": "(100)", "cells_in_the_ending": 1, "outer_planes_before_relaxing": "Si₂, Mo₂ at 0.5 Å, Mo₂ at 1.0 Å, Si₂ at 1.6 Å", "on_the_relaxed_bare_face": "each element's outermost atom lies at a depth of 0.0 Å for Si and 0.7 Å for Mo", "note": "The lattice lengths are the unstrained crystal's, and the bare levels the strained film's.", "bare_work_function_eV": 4.61}, "fit": "2 cells of Mo₅Si₃(100) on 2 of SiC₂N₄(100), with [010] along [011], in 88.2 Å² and 180 atoms; the film is strained by −2.5% and −4.0% in the plane and +2.4% along its normal", "values": {"electron_barrier_eV": null, "hole_barrier_eV": null, "work_of_separation_J_per_m2": null, "shortest_distance_across_A": null, "interface_dipole_eV": null}, "standard_errors": {}, "definitions": {"electron_barrier_eV": "The substrate's conduction edge less the Fermi level.", "hole_barrier_eV": "The Fermi level less the substrate's valence edge.", "work_of_separation_J_per_m2": "The energy to part the interface into two relaxed slabs, with the film still strained.", "shortest_distance_across_A": "The shortest distance between an atom of the substrate and one of the film.", "interface_dipole_eV": "How far joining raises the film's levels against the substrate's, from where a common vacuum level puts them."}, "search": ["SiC₂N₄ ends, before relaxing and in one cell of its face, in N, C at 0.7 Å, N at 1.4 Å, Si at 2.4 Å (the cut goes through a plane of N₂, and leaves it partly filled, with N)", "Mo₅Si₃ ends, before relaxing and in one cell of its face, in Si₂, Mo₂ at 0.5 Å, Mo₂ at 1.0 Å, Si₂ at 1.6 Å"], "other_endings": [], "bonding": null, "structure": {"cell_A": [[6.639, 6.639, 0.0], [-6.639, 6.639, 0.0], [0.0, 0.0, 48.0]], "symbols": "N C N Si N N C C N N Si N N C C N N Si N N C C N N Si N N C C N N Si N N C C N N Si N C N N C N Si N N C C N N Si N N C C N N Si N N C C N N Si N N C C N N Si N N C C N N Si N C N Mo Mo Mo Mo Si Si Mo Mo Si Si Mo Mo Mo Mo Si Si Mo Mo Mo Mo Si Si Mo Mo Si Si Mo Mo Mo Mo Si Si Mo Mo Mo Mo Si Si Mo Mo Si Si Mo Mo Mo Mo Si Si Mo Mo Mo Mo Si Si Mo Mo Si Si Mo Mo Mo Mo Si Si Mo Mo Mo Mo Si Si Mo Mo Si Si Mo Mo Mo Mo Si Si Mo Mo Mo Mo Si Si Mo Mo Si Si Mo Mo Mo Mo Si Si", "substrate_atoms": 84, "positions_from_the_learned_potential_A": [[-0.39, 6.99, 7.41], [-0.68, 7.79, 8.22], [-0.92, 8.73, 9.09], [-2.16, 9.02, 10.04], [-3.49, 8.05, 10.27], [-2.28, 10.46, 10.9], [-4.54, 7.9, 10.86], [-1.53, 11.42, 11.04], [1.06, 1.09, 11.42], [5.75, 5.76, 11.23], [-6.58, 6.68, 12.3], [-0.97, 7.61, 13.23], [0.97, 5.67, 13.23], [-1.66, 8.3, 13.92], [1.66, 4.98, 13.92], [-2.35, 8.99, 14.62], [2.35, 4.29, 14.62], [3.32, 3.32, 15.58], [2.35, 2.35, 16.55], [4.29, 4.29, 16.55], [1.66, 1.66, 17.24], [4.98, 4.98, 17.24], [0.97, 0.97, 17.94], [5.67, 5.67, 17.94], [0.0, 0.0, 18.9], [-0.97, 7.61, 19.87], [0.97, 5.67, 19.87], [-1.66, 8.3, 20.56], [1.66, 4.98, 20.56], [-2.35, 8.99, 21.26], [2.35, 4.29, 21.26], [3.39, 3.39, 22.18], [2.46, 2.48, 23.27], [-2.24, 11.02, 23.1], [1.51, 1.77, 23.35], [4.94, 5.14, 23.84], [0.53, 1.05, 23.47], [5.46, 5.88, 24.66], [-6.3, 6.64, 24.79], [0.81, 5.26, 24.43], [1.44, 4.56, 25.19], [2.11, 3.9, 25.97], [6.25, 6.99, 7.41], [-0.68, 1.15, 8.22], [-0.92, 2.09, 9.09], [-2.16, 2.38, 10.04], [3.15, 8.05, 10.27], [-2.28, 3.82, 10.9], [2.1, 7.9, 10.86], [-1.53, 4.78, 11.04], [1.06, 7.73, 11.42], [-0.89, 5.76, 11.23], [0.05, 6.68, 12.3], [5.67, 7.61, 13.23], [-5.67, 5.67, 13.23], [-1.66, 1.66, 13.92], [-4.98, 4.98, 13.92], [-2.35, 2.35, 14.62], [-4.29, 4.29, 14.62], [-3.32, 3.32, 15.58], [2.35, 8.99, 16.55], [-2.35, 4.29, 16.55], [1.66, 8.3, 17.24], [-1.66, 4.98, 17.24], [0.97, 7.61, 17.94], [-0.97, 5.67, 17.94], [0.0, 6.64, 18.9], [5.67, 7.61, 19.87], [-5.67, 5.67, 19.87], [-1.66, 1.66, 20.56], [-4.98, 4.98, 20.56], [-2.35, 2.35, 21.26], [-4.29, 4.29, 21.26], [3.24, 9.87, 22.22], [2.24, 8.85, 23.12], [-2.46, 4.13, 23.32], [1.33, 8.4, 23.77], [-2.07, 5.21, 23.69], [0.42, 7.99, 24.45], [-1.71, 6.29, 24.11], [-0.28, 6.53, 25.07], [-5.05, 5.39, 24.64], [-4.41, 4.86, 25.52], [-3.75, 4.31, 26.41], [-0.47, 3.08, 40.59], [4.71, 4.94, 40.59], [0.46, 5.67, 39.92], [2.12, 4.01, 39.93], [3.78, 8.99, 40.33], [5.44, 7.33, 40.33], [3.12, 6.66, 39.38], [-2.2, 4.67, 39.37], [0.16, 3.71, 38.32], [0.76, 7.63, 38.32], [-1.57, 1.98, 37.98], [2.49, 9.36, 37.98], [2.44, 2.67, 37.34], [1.8, 5.35, 37.35], [0.75, 0.98, 36.85], [3.5, 7.04, 36.85], [4.45, 4.68, 35.91], [-0.21, 3.34, 35.91], [5.44, 7.33, 35.17], [3.78, 8.99, 35.18], [2.12, 4.01, 35.18], [0.46, 5.67, 35.18], [-1.86, 5.01, 34.4], [2.78, 6.33, 34.4], [1.83, 8.68, 33.53], [-0.91, 2.66, 33.53], [0.13, 7.0, 32.96], [0.8, 4.34, 32.96], [4.12, 7.66, 32.45], [0.13, 0.36, 32.46], [2.42, 5.95, 31.91], [1.82, 2.06, 31.89], [-0.53, 3.02, 31.0], [4.76, 4.99, 31.04], [0.48, 5.68, 30.26], [2.13, 4.0, 30.21], [3.77, 9.01, 30.26], [5.44, 7.35, 30.31], [3.13, 6.7, 29.53], [-2.21, 4.67, 29.48], [0.14, 3.74, 28.55], [0.86, 7.68, 28.57], [-1.53, 2.0, 28.14], [2.42, 9.47, 28.06], [2.48, 2.64, 27.61], [1.85, 5.33, 27.63], [0.53, 1.01, 26.88], [3.42, 7.19, 27.04], [-3.79, 6.4, 40.59], [1.39, 8.25, 40.59], [-2.86, 8.99, 39.92], [-1.2, 7.33, 39.93], [0.46, 12.31, 40.33], [2.12, 10.65, 40.33], [-0.2, 9.98, 39.38], [1.12, 1.35, 39.37], [-3.16, 7.03, 38.32], [4.08, 4.31, 38.32], [-4.89, 5.3, 37.98], [5.81, 6.04, 37.98], [-0.88, 5.99, 37.34], [-1.52, 8.67, 37.35], [-2.57, 4.3, 36.85], [0.18, 10.36, 36.85], [1.13, 8.0, 35.91], [-3.53, 6.66, 35.91], [2.12, 10.64, 35.17], [0.46, 12.31, 35.18], [-1.2, 7.33, 35.18], [-2.86, 8.99, 35.18], [1.46, 1.69, 34.4], [-0.53, 9.65, 34.4], [5.15, 5.36, 33.53], [-4.23, 5.98, 33.53], [3.45, 3.68, 32.96], [-2.52, 7.66, 32.96], [0.8, 10.98, 32.45], [-3.19, 3.68, 32.46], [-0.91, 9.28, 31.93], [-1.49, 5.37, 31.9], [-3.85, 6.34, 31.02], [1.47, 8.33, 31.05], [-2.85, 8.97, 30.25], [-1.17, 7.33, 30.25], [0.45, 12.32, 30.32], [2.13, 10.67, 30.26], [-0.18, 9.99, 29.58], [1.13, 1.33, 29.42], [-3.12, 6.97, 28.53], [4.12, 4.26, 28.56], [-4.94, 5.37, 28.14], [5.74, 6.01, 28.23], [-0.72, 6.09, 27.62], [-1.5, 8.61, 27.65], [-1.98, 4.1, 26.94], [-0.04, 10.48, 27.11]], "relaxed_positions_A": [[-0.39, 6.99, 7.41], [-0.68, 7.79, 8.22], [-0.92, 8.73, 9.09], [-2.16, 9.02, 10.04], [-3.49, 8.05, 10.27], [-2.28, 10.46, 10.9], [-4.54, 7.9, 10.86], [-1.53, 11.42, 11.04], [1.06, 1.09, 11.42], [5.75, 5.76, 11.23], [-6.58, 6.68, 12.3], [-0.97, 7.61, 13.23], [0.97, 5.67, 13.23], [-1.66, 8.3, 13.92], [1.66, 4.98, 13.92], [-2.35, 8.99, 14.62], [2.35, 4.29, 14.62], [3.32, 3.32, 15.58], [2.35, 2.35, 16.55], [4.29, 4.29, 16.55], [1.66, 1.66, 17.24], [4.98, 4.98, 17.24], [0.97, 0.97, 17.94], [5.67, 5.67, 17.94], [0.0, 0.0, 18.9], [-0.97, 7.61, 19.87], [0.97, 5.67, 19.87], [-1.66, 8.3, 20.56], [1.66, 4.98, 20.56], [-2.35, 8.99, 21.26], [2.35, 4.29, 21.26], [3.38, 3.38, 22.2], [2.44, 2.48, 23.26], [-2.26, 11.0, 23.1], [1.51, 1.72, 23.31], [4.96, 5.09, 23.85], [0.56, 0.96, 23.42], [5.51, 5.83, 24.65], [-6.26, 6.59, 24.77], [0.84, 5.25, 24.43], [1.48, 4.56, 25.21], [2.14, 3.9, 26.0], [6.25, 6.99, 7.41], [-0.68, 1.15, 8.22], [-0.92, 2.09, 9.09], [-2.16, 2.38, 10.04], [3.15, 8.05, 10.27], [-2.28, 3.82, 10.9], [2.1, 7.9, 10.86], [-1.53, 4.78, 11.04], [1.06, 7.73, 11.42], [-0.89, 5.76, 11.23], [0.05, 6.68, 12.3], [5.67, 7.61, 13.23], [-5.67, 5.67, 13.23], [-1.66, 1.66, 13.92], [-4.98, 4.98, 13.92], [-2.35, 2.35, 14.62], [-4.29, 4.29, 14.62], [-3.32, 3.32, 15.58], [2.35, 8.99, 16.55], [-2.35, 4.29, 16.55], [1.66, 8.3, 17.24], [-1.66, 4.98, 17.24], [0.97, 7.61, 17.94], [-0.97, 5.67, 17.94], [0.0, 6.64, 18.9], [5.67, 7.61, 19.87], [-5.67, 5.67, 19.87], [-1.66, 1.66, 20.56], [-4.98, 4.98, 20.56], [-2.35, 2.35, 21.26], [-4.29, 4.29, 21.26], [3.25, 9.89, 22.23], [2.25, 8.86, 23.12], [-2.46, 4.17, 23.29], [1.36, 8.4, 23.8], [-2.06, 5.26, 23.64], [0.48, 7.96, 24.5], [-1.66, 6.32, 24.08], [-0.25, 6.5, 25.11], [-5.03, 5.33, 24.64], [-4.39, 4.81, 25.53], [-3.71, 4.23, 26.4], [-0.47, 3.09, 40.64], [4.7, 4.94, 40.64], [0.46, 5.68, 39.97], [2.12, 4.02, 39.98], [3.77, 9.0, 40.38], [5.44, 7.34, 40.38], [3.11, 6.67, 39.43], [-2.2, 4.68, 39.42], [0.16, 3.72, 38.37], [0.75, 7.64, 38.37], [-1.57, 1.99, 38.03], [2.48, 9.36, 38.03], [2.43, 2.68, 37.39], [1.8, 5.36, 37.4], [0.74, 0.99, 36.9], [3.49, 7.05, 36.9], [4.45, 4.69, 35.96], [-0.21, 3.35, 35.96], [5.44, 7.33, 35.22], [3.78, 8.99, 35.23], [2.12, 4.02, 35.23], [0.46, 5.68, 35.23], [-1.86, 5.02, 34.45], [2.78, 6.34, 34.45], [1.83, 8.68, 33.58], [-0.91, 2.67, 33.58], [0.13, 7.01, 33.01], [0.79, 4.35, 33.01], [4.11, 7.67, 32.5], [0.12, 0.36, 32.51], [2.42, 5.97, 31.94], [1.82, 2.06, 31.93], [-0.52, 3.02, 31.04], [4.77, 5.01, 31.08], [0.48, 5.7, 30.28], [2.12, 4.01, 30.26], [3.78, 9.02, 30.27], [5.44, 7.34, 30.33], [3.13, 6.72, 29.54], [-2.21, 4.67, 29.49], [0.15, 3.78, 28.57], [0.85, 7.68, 28.6], [-1.49, 2.01, 28.16], [2.44, 9.42, 28.05], [2.39, 2.62, 27.64], [1.89, 5.37, 27.64], [0.58, 0.92, 26.88], [3.5, 7.17, 27.03], [-3.79, 6.41, 40.64], [1.38, 8.26, 40.64], [-2.86, 9.0, 39.97], [-1.2, 7.34, 39.98], [0.45, 12.32, 40.38], [2.12, 10.66, 40.38], [-0.21, 9.99, 39.43], [1.12, 1.36, 39.42], [-3.16, 7.04, 38.37], [4.07, 4.32, 38.37], [-4.89, 5.31, 38.03], [5.8, 6.04, 38.03], [-0.89, 6.0, 37.39], [-1.52, 8.68, 37.4], [-2.58, 4.31, 36.9], [0.17, 10.37, 36.9], [1.13, 8.01, 35.96], [-3.53, 6.67, 35.96], [2.12, 10.65, 35.22], [0.46, 12.31, 35.23], [-1.2, 7.34, 35.23], [-2.86, 9.0, 35.23], [1.45, 1.7, 34.45], [-0.54, 9.66, 34.45], [5.15, 5.36, 33.58], [-4.23, 5.98, 33.58], [3.45, 3.69, 33.01], [-2.53, 7.67, 33.01], [0.79, 10.99, 32.5], [-3.2, 3.68, 32.51], [-0.92, 9.29, 31.95], [-1.49, 5.37, 31.92], [-3.86, 6.35, 31.05], [1.47, 8.34, 31.07], [-2.87, 8.96, 30.27], [-1.19, 7.34, 30.28], [0.44, 12.32, 30.34], [2.12, 10.66, 30.27], [-0.21, 9.99, 29.57], [1.13, 1.33, 29.46], [-3.12, 6.98, 28.53], [4.08, 4.25, 28.6], [-4.94, 5.37, 28.16], [5.7, 6.0, 28.23], [-0.75, 6.08, 27.65], [-1.51, 8.67, 27.67], [-1.96, 4.08, 26.93], [0.01, 10.46, 27.11]], "largest_force_eV_per_A": 0.067}, "notes_on_the_results": {"warnings": ["The slab of SiC₂N₄ carries a field. The values are less sure for that.", "SiC₂N₄'s bare levels, and so the dipole, are those of its partly filled plane, and may be far from a real surface's. So may the line-up, where the crystals hardly bond.", "The joined cell has rearranged, moving an atom of N in SiC₂N₄ by 2.1 Å, and another search could end elsewhere.", "Alone, the slab of SiC₂N₄ has rearranged, moving an atom of N by 3.5 Å. Its bare levels are that slab's, and the work is measured against it.", "In the joined cell, through much of the slab of SiC₂N₄, some distances between neighbours have changed by about 1.0 Å beyond any strain, so it may no longer have the structure that is named.", "The method joins the film to the table's slab again only where under 0.5 J/m² of work is left, so this joined cell is the search's own, and may not be the lowest. A lower one would have a higher work, and could have another line-up and dipole.", "The comparison with measurements had each search's own bare slabs and joined cell, so it doesn't test a work that is found this way."], "why_null": "Values of electron_barrier_eV, hole_barrier_eV, work_of_separation_J_per_m2, shortest_distance_across_A, interface_dipole_eV and bonding that aren't known to be sound are left out."}, "run_times": ["structure search with the learned potential PET-MAD and D3 (180 atoms): 781 s on 16 vCPUs (AMD EPYC).", "r²SCAN+rVV10 potentials and edges of a bulk crystal in our DFT code (14 atoms): 5 s on 16 vCPUs (AMD EPYC).", "HSE06 band edges of a bulk crystal in our DFT code (14 atoms): 7 s on 16 vCPUs (AMD EPYC).", "r²SCAN+rVV10 relaxation of a slab in our DFT code, 3 runs (84 to 180 atoms): 53 to 413 s each on 16 vCPUs (AMD EPYC).", "r²SCAN+rVV10 single point of a slab in our DFT code (180 atoms): 178 s on 60 vCPUs (AMD EPYC).", "r²SCAN+rVV10 single point of a slab in our DFT code, 2 runs (84 to 96 atoms): 59 to 130 s each on 16 vCPUs (AMD EPYC).", "r²SCAN+rVV10 single point of the table's slab in our DFT code (84 atoms): 63 s on 16 vCPUs (Intel Xeon).", "HSE06 band edges of SiC₂N₄, at listed points and over the zone, in our DFT code (14 atoms): 13 s on 16 vCPUs (AMD EPYC)."]}